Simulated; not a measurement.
{"property": "nucleation of a metal on a surface: a small cluster, flat against heaped", "metal": "Zn", "atoms": 4, "substrate": "hydroxylated α-Al₂O₃(0001), with 15.3 bridging OH per nm²", "series": ["Zn clusters on hydroxylated α-Al₂O₃(0001), with 15.3 bridging OH per nm², by the number of atoms", "Clusters of 4 atoms on hydroxylated α-Al₂O₃(0001), with 15.3 bridging OH per nm², by the metal", "Clusters of 4 Zn atoms, by the substrate"], "slab": "The slab was cut from the bulk crystal, with 4 Al–O₃–Al layers, of which the lowest is held. Each outer Al was replaced by three H. Its back is bare and relaxed. Its cell has 154 atoms.", "method": "Plane-wave PAW DFT, with a dipole correction, a 2×2 k-mesh and 0.03 eV of Gaussian smearing, from which the energies are extrapolated to none. r²SCAN+rVV10 (cutoff 570 eV) chose the structures. PBEsol (510 eV) and rev-vdW-DF2 (510 eV) relaxed those again wherever they give a value, with no wider search. All are on r²SCAN+rVV10's lattice. HSE06+D3(BJ) (510 eV) gives single points on r²SCAN+rVV10's structures. In the DFT code each final energy had a search for lower electronic states with collinear spins, which doesn't try every magnetic order. There is no spin–orbit, zero-point or thermal term, and no vibrations were calculated. The free atom is in each method's lowest state, which needn't be the real atom's.", "search": "The learned potentials PET-MAD-S v1.6.0 and PET-OMat-S v1.0.0 (with D3) and a third one relaxed 450 random, grown and altered starts, and any that split or came within 4.3 Å of its periodic image was dropped. r²SCAN+rVV10 at 450 eV on a 1×1 k-mesh shifted off Γ began to relax 16 of their low structures, and went on with 8, of which 4 had the full settings. A potential also chose some of the relaxations' steps, but every structure here ends on DFT's own forces (at most 0.06 eV/Å, or 0.08 in the other relaxed methods).", "definitions": "A cluster is heaped if an atom sits on top of others, or stands over 1.2 Å above one and clearly further from the slab, so an upright one counts. Any other is called flat, and can be tilted, puckered or even three-dimensional. Either may be a saddle. One under which a bond of the slab has parted counts apart, as reacted. Reactions, alloying and defects weren't searched for. But for their difference, the energies are of the lower of flat and heaped, and a positive binding is a gain.", "known_errors": "This method missed our own marks against measurements. In r²SCAN+rVV10, dimers' binding on metals had a median error of 47% (0.09 eV; always guessing the measured median gives 34%), too strong in 6 of 14, with the right sign in 10 of 11 changes over 0.1 eV. Lone atoms' binding, nearly all on metals, had a median error of 26% (0.53 eV; always guessing the measured median gives 15%), too strong in 21 of 26, with the right sign in 48 of 62 changes over 0.1 eV. Whether the flat cluster of six is the lower gave the observed wetting in 50 of 59 pairs, and wrongly said 'wets' in 9 and 'does not wet' in 0, while guessing that metals alone are wetted gets 50. No nitride, silica or passivated face was among these. A search of twice the effort from another seed, on 25 random pairs of this sort, ended over 0.1 eV lower for 8 of 129 structures and as much higher for 1 (by at most 1.2 eV, or 11% of that one's binding against free atoms). It found 6 forms that the first hadn't, and missed 3. With a denser mesh (and a metal one layer thicker) or a wider sheet, the binding per atom of 12 clusters of four against free atoms moved by at most 0.09 eV (2%). Heaped less flat moved by at most 0.11 eV (10% of its mean size), but for one case whose new search missed the lowest heap, by 2.0 eV.", "doubts": ["Some of these results are doubtful; see the notes after them."], "note": "Its flat form's atoms differ in height by 0.9 Å, so that form isn't a level layer.", "energies_eV": {"heaped less flat, for the whole cluster (positive if flat is lower)": {"r²SCAN+rVV10": -0.6, "PBEsol": -0.69, "rev-vdW-DF2": -0.31, "HSE06+D3(BJ)": -0.42}, "binding per atom, against lone adatoms": {"r²SCAN+rVV10": 0.32, "PBEsol": 0.39, "rev-vdW-DF2": 0.14, "HSE06+D3(BJ)": 0.11}, "binding of the last atom, against a lone adatom": {"r²SCAN+rVV10": 0.82, "PBEsol": 0.96, "rev-vdW-DF2": 0.4}, "energy per atom over the bulk metal": {"r²SCAN+rVV10": 1.09, "PBEsol": 1.05, "rev-vdW-DF2": 0.79}, "binding per atom, against free atoms": {"r²SCAN+rVV10": 0.59, "PBEsol": 0.53, "rev-vdW-DF2": 0.32, "HSE06+D3(BJ)": 0.47}, "binding against two clusters, of 2 and 2 atoms": {"r²SCAN+rVV10": 1.25, "PBEsol": 1.39, "HSE06+D3(BJ)": 0.35}}, "agreement_on_the_sign": {"heaped less flat, for the whole cluster (positive if flat is lower)": "all 4 methods agree", "binding per atom, against lone adatoms": "all 4 methods agree"}, "structures_in_r²SCAN+rVV10": {"surface_cell_ang": [[12.58, 0.0], [-6.29, 10.89]], "flat": {"shape": "planar", "raised_atoms": 0, "distances_between_neighbours_ang": [2.58, 2.61, 2.64, 2.65], "each_atom's_nearest_in_the_slab_ang": ["H 2.73, H 2.99, H 3.07", "H 2.41", "O 2.65, H 2.67, H 2.76", "O 2.24"], "heights_over_the_clean_slab's_highest_atom_but_H_ang": [2.93, 3.09, 2.54, 2.22], "largest_move_of_a_slab_atom_but_H_ang": 0.05, "bader_charge_e": 0.09, "atoms'_Hirshfeld_moments_muB": [0.0, 0.0, 0.0, 0.0], "moment_of_the_cell_muB": 0.0, "highest_filled_and_lowest_empty_level_on_the_mesh_from_the_vacuum_eV": [-4.5, -2.49], "binding_within_the_cluster_lifted_off_and_frozen_eV": 0.67, "binding_of_that_frozen_cluster_to_the_slab_eV": 1.11, "distance_to_its_periodic_image_ang": 7.7, "atoms_from_its_middle_ang": ["Zn -2.01 0.57 0.24", "Zn 0.44 -0.23 0.39", "Zn 1.63 -2.53 -0.16", "Zn -0.06 2.19 -0.47"], "nearest_slab_atoms_ang": ["O 0.14 2.47 -2.69", "H -0.23 -0.51 -1.91", "H 0.88 3.10 -2.72", "O 1.01 -2.19 -2.71", "H 3.09 -4.00 -1.84", "H -2.37 2.30 -1.84", "H 1.77 -1.57 -2.74", "H -1.29 4.28 -1.83", "H 2.21 0.66 -1.85", "H -2.75 -0.02 -2.68", "H 4.19 -2.02 -1.87", "H 0.64 -5.11 -1.87", "O -0.62 -0.17 -2.72", "O -2.45 2.04 -2.76", "O 2.94 -4.20 -2.77"]}, "heaped": {"shape": "three-dimensional", "raised_atoms": 3, "distances_between_neighbours_ang": [2.49, 2.5, 2.52, 2.58, 2.58, 2.62], "each_atom's_nearest_in_the_slab_ang": ["H 3.29", "H 4.48", "H 2.90, H 2.99", "O 2.06"], "heights_over_the_clean_slab's_highest_atom_but_H_ang": [3.65, 4.61, 3.59, 2.02], "largest_move_of_a_slab_atom_but_H_ang": 0.07, "bader_charge_e": 0.01, "atoms'_Hirshfeld_moments_muB": [0.0, 0.0, 0.0, 0.0], "moment_of_the_cell_muB": 0.0, "highest_filled_and_lowest_empty_level_on_the_mesh_from_the_vacuum_eV": [-5.03, -2.58], "binding_within_the_cluster_lifted_off_and_frozen_eV": 1.42, "binding_of_that_frozen_cluster_to_the_slab_eV": 0.96, "distance_to_its_periodic_image_ang": 10.2, "atoms_from_its_middle_ang": ["Zn -0.63 -1.39 0.18", "Zn 1.02 0.24 1.14", "Zn -1.10 1.06 0.12", "Zn 0.70 0.09 -1.45"], "nearest_slab_atoms_ang": ["O 1.03 0.33 -3.47", "H 1.78 0.96 -3.52", "H -1.54 0.17 -2.60", "H -0.53 2.17 -2.59", "H 0.57 -2.59 -2.63", "O -1.59 -0.10 -3.53", "H 3.11 -1.54 -2.62", "O 0.24 -2.31 -3.50", "Al 1.38 -1.23 -4.41", "O -0.68 2.34 -3.53"]}}, "states_in_HSE06+D3(BJ)": {"flat": {"moment_of_the_cell_muB": 0.0, "highest_filled_and_lowest_empty_level_on_the_mesh_from_the_vacuum_eV": [-4.47, -2.21]}, "heaped": {"moment_of_the_cell_muB": 0.0, "highest_filled_and_lowest_empty_level_on_the_mesh_from_the_vacuum_eV": [-5.1, -2.34]}, "clean slab": {"band_edges_from_the_vacuum_on_a_3x3_mesh_through_Gamma_eV": [-6.32, -0.63]}, "D3's_part_of_heaped_less_flat_which_can_jump_with_coordination_eV": 0.3}, "lone_adatom": {"binding_against_the_free_atom_eV": {"r²SCAN+rVV10": 0.27, "PBEsol": 0.14, "rev-vdW-DF2": 0.18, "HSE06+D3(BJ)": 0.36}, "in_r²SCAN+rVV10": {"each_atom's_nearest_in_the_slab_ang": ["O 2.44, H 2.73, H 2.77"], "heights_over_the_clean_slab's_highest_atom_but_H_ang": [2.4], "largest_move_of_a_slab_atom_but_H_ang": 0.03, "bader_charge_e": 0.02, "atoms'_Hirshfeld_moments_muB": [0.0], "moment_of_the_cell_muB": 0.0, "highest_filled_and_lowest_empty_level_on_the_mesh_from_the_vacuum_eV": [-5.23, -1.45]}}, "free_atom's_unpaired_electrons": {"r²SCAN+rVV10": 0.0, "PBEsol": 0.0, "rev-vdW-DF2": 0.0, "HSE06+D3(BJ)": 0.0}, "bulk_metal_cohesive_energy_eV": {"r²SCAN+rVV10": 1.69, "PBEsol": 1.58, "rev-vdW-DF2": 1.1}, "clean_slab_in_r²SCAN+rVV10": {"band_edges_from_the_vacuum_on_a_3x3_mesh_through_Gamma_eV": [-5.57, -0.57]}, "other_runs": "Those of the lone adatom, the clean slab and the other references are in this pair's record of two atoms, and each smaller cluster's in its own.", "notes_on_the_results": {"doubts": ["The program questioned the state or energy of the flat cluster in HSE06+D3(BJ) (dispersion_reference_change)."]}, "run_times": ["relaxations with a learned potential, and not DFT, 5 runs (158 atoms): 1 to 16 s each on one shared H100.", "search for a cluster's structures on the learned potential PET-MAD-S v1.6.0 (158 atoms): 669 s on 8 vCPUs (AMD EPYC).", "search for a cluster's structures on the learned potential PET-OMat-S v1.0.0 (158 atoms): 1,177 s on 8 vCPUs (AMD EPYC).", "r²SCAN+rVV10 points of a first look at a cluster, in the DFT code, 5 runs (158 atoms): 11 to 12 s each on one H100.", "r²SCAN+rVV10 points of a first look at a cluster (first steps chosen on PET-MAD-S v1.6.0, corrected to them), in the DFT code, 5 runs (158 atoms): 20 to 24 s each on one H100.", "r²SCAN+rVV10 points of a first look at a cluster (first steps chosen on PET-OMat-S v1.0.0, corrected to them), in the DFT code, 6 runs (158 atoms): 18 to 24 s each on one H100.", "r²SCAN+rVV10 points that relax a cluster, in the DFT code, 3 runs (158 atoms): 13 to 21 s each on one H100.", "r²SCAN+rVV10 points that relax a cluster (first steps chosen on PET-MAD-S v1.6.0, corrected to them), in the DFT code, 4 runs (158 atoms): 17 to 83 s each on one H100.", "r²SCAN+rVV10 points that relax a cluster (first steps chosen on PET-OMat-S v1.0.0, corrected to them), in the DFT code (158 atoms): 53 s on one H100.", "r²SCAN+rVV10 points that relax a cluster, with the search for lower states (first steps chosen on PET-MAD-S v1.6.0, corrected to them), in the DFT code, 2 runs (158 atoms): 24 to 59 s each on one H100.", "r²SCAN+rVV10 points that relax a cluster, with the search for lower states, in the DFT code, 2 runs (158 atoms): 25 to 29 s each on one H100.", "PBEsol points that relax a cluster, with the search for lower states, in the DFT code (158 atoms): 23 s on one H100.", "rev-vdW-DF2 points that relax a cluster, with the search for lower states, in the DFT code (158 atoms): 21 s on one H100.", "HSE06+D3(BJ) single point of a cluster on its slab, with the search for lower states, in the DFT code, 2 runs (158 atoms): 49 to 50 s each on one H100.", "r²SCAN+rVV10 single points of a cluster lifted off its slab, with the search for lower states, in the DFT code, 2 runs (4 atoms): 10 to 11 s each on one H100.", "PBEsol points that relax a cluster, with the search for lower states (first steps chosen on PET-MAD-S v1.6.0, corrected to them), in the DFT code (158 atoms): 31 s on one H100.", "rev-vdW-DF2 points that relax a cluster, with the search for lower states (first steps chosen on PET-MAD-S v1.6.0, corrected to them), in the DFT code (158 atoms): 32 s on one H100."]}